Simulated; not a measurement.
{"material": "R-3m CuRhO₂(01-12) on I-42m Cu₂ZnSiTe₄(001)", "family": "junctions of semiconductors and insulators", "design": {"substrate": "Cu2ZnSiTe4", "film": "CuRhO2", "fit": 1}, "method": "One abrupt interface between two stoichiometric slabs in vacuum, at 0 K, with the film strained to the substrate. Indices are on the axes of each space group's standard setting. Each crystal was relaxed beforehand in r²SCAN+rVV10 in VASP. The learned potential PET-MAD ranked its faces and endings, and with D3 chose the arrangement, and but for magnetic metals and some other magnets set the film's thinning and inner displacements and each slab's far face, which DFT holds as they are. r²SCAN+rVV10 in our DFT code (PAW, 480 eV, dipole correction) relaxed up to 6 Å on each side of the interface, and the same atoms of each slab alone, for up to three pairs of endings. The values are those of the pair with the highest work of separation less the cost of its two cuts, which is the potential's less what the bare slabs gain in DFT. Band edges are those of the unstrained bulk crystals in HSE06, plus any spin–orbit shift from r²SCAN in VASP, lined up by the atoms' potentials in each slab's middle, and followed to the interface along any field there.", "check_against_measurements": {"summary": "The valence offsets were compared with published measurements on 103 pairs, whatever face was measured, and the conduction offsets on 40, many of them derived from measured gaps. They were 0.91 and 0.93 eV off (root mean square). Half of the valence offsets were within 0.38 eV, but 19 missed by over 1 eV, and the worst by 3.9 eV. Sorted afterwards, those with a face that is said to be made neutral by a partly filled plane, or with a warning of a field, did no better than predicting no change, and those with a gap of over 6 eV were about 1.2 eV off. The work and the dipole are unchecked. About a fifth of the library was added after this comparison: most of its magnets, ordered alloys and semimetals, every crystal of over 24 atoms, and those with Pr, Nd or a noble gas.", "properties": {"valence offset": {"bar": "missed, with a mean error in a change of 0.92 eV, against a bar of 0.35 and 1.76 for predicting no change", "least_change_taken_as_resolved": "0.95 eV"}, "conduction offset": {"bar": "missed, with a mean error in a change of 0.70 eV, against a bar of 0.35 and 1.42 for predicting no change", "least_change_taken_as_resolved": "0.95 eV"}}}, "warnings": ["Nothing tests how far the two crystals would react in time, or whether this interface could be grown. Other faces, endings or oxygen contents can give very different values."], "caution": "Some of these results are doubtful; see the notes after them.", "substrate": {"formula": "Cu2ZnSiTe4", "space_group": "I-42m", "lattice_lengths_A": [5.952, 5.952, 11.845], "face": "(001)", "cells_in_the_ending": 1, "outer_planes_before_relaxing": "Cu, Te₂ at 1.4 Å, ZnSi at 3.0 Å (the cut goes through a plane of Cu₂, and leaves it partly filled, with Cu)", "on_the_relaxed_bare_face": "each element's outermost atom lies at a depth of 0.0 Å for Cu, 0.2 Å for Te, 1.7 Å for Zn and 1.8 Å for Si", "hse06_gap_eV": 0.88, "r2scan_rvv10_gap_without_spin_orbit_coupling_eV": 0.5, "spin_orbit_coupling_included": true, "bare_ionisation_energy_eV": 4.71, "bare_electron_affinity_eV": 3.83}, "film": {"formula": "CuRhO2", "space_group": "R-3m", "lattice_lengths_A": [3.072, 3.072, 17.074], "face": "(01-12)", "cells_in_the_ending": 1, "outer_planes_before_relaxing": "O, CuRh at 0.5 Å, O at 1.1 Å, O at 2.5 Å", "on_the_relaxed_bare_face": "each element's outermost atom lies at a depth of 0.0 Å for O, 0.5 Å for Rh and 0.7 Å for Cu", "note": "The lattice lengths are the unstrained crystal's, and the bare levels the strained film's.", "hse06_gap_eV": 2.29, "r2scan_rvv10_gap_without_spin_orbit_coupling_eV": 1.0, "spin_orbit_coupling_included": true, "bare_ionisation_energy_eV": 5.86, "bare_electron_affinity_eV": 3.57}, "fit": "2 cells of CuRhO₂(01-12) on 1 of Cu₂ZnSiTe₄(001), with [01-1-1] along [100], in 35.4 Å² and 104 atoms; the film is strained by −0.2% and −3.1% in the plane and +1.5% along its normal", "values": {"valence_offset_eV": -0.68, "conduction_offset_eV": 0.74, "work_of_separation_J_per_m2": 1.0, "shortest_distance_across_A": 1.97, "interface_dipole_eV": 0.47, "alignment": "straddling (type I), with the lower conduction edge in Cu₂ZnSiTe₄ and the higher valence edge in Cu₂ZnSiTe₄"}, "standard_errors": {}, "definitions": {"valence_offset_eV": "The film's valence edge less the substrate's.", "conduction_offset_eV": "The film's conduction edge less the substrate's.", "work_of_separation_J_per_m2": "The energy to part the interface into two relaxed slabs, with the film still strained.", "shortest_distance_across_A": "The shortest distance between an atom of the substrate and one of the film.", "interface_dipole_eV": "How far joining raises the film's levels against the substrate's, from where a common vacuum level puts them."}, "search": ["the learned potential PET-MAD, with D3's dispersion, relaxed 32 placings, and has a work of separation of 1.00 J/m² for this one", "Cu₂ZnSiTe₄ ends, before relaxing and in one cell of its face, in Cu, Te₂ at 1.4 Å, ZnSi at 3.0 Å (the cut goes through a plane of Cu₂, and leaves it partly filled, with Cu)", "CuRhO₂ ends, before relaxing and in one cell of its face, in O, CuRh at 0.5 Å, O at 1.1 Å, O at 2.5 Å"], "other_endings": [], "bonding": "shortest distance across 1.97 Å (O–Cu, the film's atom first); contacts within 1.17 times their covalent radii and 0.7 Å of both atoms' shortest: O–Cu 2.8 per nm² at 1.97 Å, Cu–Cu 2.8 per nm² at 2.61 Å, Rh–Te 5.6 per nm² at 2.75–3.14 Å", "structure": {"cell_A": [[5.952, 0.0, 0.0], [0.0, 5.952, 0.0], [0.0, 0.0, 60.48]], "symbols": "Cu Te Te Zn Si Te Te Cu Cu Te Te Zn Si Te Te Cu Cu Te Te Zn Si Te Te Cu Cu Te Te Zn Si Te Te Cu O Cu Rh O O Cu Rh O O Cu Rh O O Cu Rh O O Cu Rh O O Cu Rh O O Cu Rh O O Cu Rh O O Cu Rh O O Cu Rh O O Cu Rh O O Cu Rh O O Cu Rh O O Cu Rh O O Cu Rh O O Cu Rh O O Cu Rh O O Cu Rh O", "substrate_atoms": 32, "positions_from_the_learned_potential_A": [[2.96, 0.04, 7.82], [1.22, 4.36, 7.95], [4.75, 1.61, 7.95], [2.97, 2.97, 9.45], [5.95, 5.95, 9.53], [4.49, 4.51, 11.05], [1.46, 1.44, 11.05], [5.95, 2.98, 12.48], [2.98, 5.95, 12.48], [4.42, 1.54, 13.91], [1.54, 4.42, 13.91], [5.95, 5.95, 15.44], [2.98, 2.98, 15.44], [1.54, 1.54, 16.98], [4.42, 4.42, 16.98], [2.98, 5.95, 18.4], [5.95, 2.98, 18.4], [1.44, 4.51, 19.83], [4.51, 1.44, 19.83], [2.98, 2.98, 21.36], [5.95, 5.95, 21.36], [4.51, 4.51, 22.9], [1.44, 1.44, 22.9], [5.95, 2.98, 24.33], [2.98, 5.95, 24.33], [4.46, 1.53, 25.76], [1.48, 4.43, 25.77], [5.85, 5.89, 27.4], [2.96, 2.97, 27.23], [1.79, 1.33, 28.74], [4.11, 4.49, 28.91], [0.05, 3.03, 29.37], [3.73, 2.98, 52.66], [5.38, 2.97, 51.95], [2.53, 1.49, 52.14], [1.21, 2.98, 51.56], [2.92, 1.49, 50.18], [4.69, 1.49, 49.68], [1.68, 2.98, 49.58], [0.44, 1.49, 49.0], [2.14, 2.98, 47.58], [3.86, 2.98, 46.99], [0.89, 1.49, 47.0], [5.58, 2.98, 46.41], [1.35, 1.49, 45.0], [3.07, 1.49, 44.42], [0.1, 2.98, 44.42], [4.79, 1.49, 43.83], [0.56, 2.98, 42.43], [2.28, 2.98, 41.84], [5.26, 1.49, 41.84], [4.0, 2.98, 41.26], [5.72, 1.49, 39.85], [1.49, 1.49, 39.26], [4.47, 2.98, 39.26], [3.21, 1.49, 38.68], [4.93, 0.0, 37.27], [0.7, 2.98, 36.68], [3.68, 1.49, 36.69], [2.42, 2.98, 36.1], [4.14, 1.49, 34.69], [5.85, 1.48, 34.05], [2.88, 2.98, 34.11], [1.65, 1.48, 33.51], [3.38, 0.01, 32.11], [5.14, 2.97, 31.9], [2.09, 1.48, 31.5], [0.84, 3.01, 31.17], [3.73, 5.95, 52.66], [5.38, 5.95, 51.95], [2.53, 4.46, 52.14], [1.21, 5.95, 51.56], [2.92, 4.47, 50.18], [4.69, 4.47, 49.68], [1.68, 0.0, 49.58], [0.44, 4.47, 49.0], [2.14, 0.0, 47.58], [3.86, 0.0, 46.99], [0.89, 4.47, 47.0], [5.58, 0.01, 46.41], [1.35, 4.47, 45.0], [3.07, 4.47, 44.42], [0.1, 0.01, 44.42], [4.79, 4.47, 43.83], [0.56, 0.0, 42.43], [2.28, 0.0, 41.84], [5.26, 4.47, 41.84], [4.0, 0.01, 41.26], [5.72, 4.47, 39.85], [1.49, 4.47, 39.26], [4.47, 0.01, 39.26], [3.21, 4.47, 38.68], [4.93, 2.98, 37.27], [0.7, 0.0, 36.68], [3.68, 4.47, 36.69], [2.42, 0.01, 36.1], [4.14, 4.47, 34.69], [5.85, 4.47, 34.04], [2.89, 0.0, 34.1], [1.65, 4.48, 33.5], [3.35, 2.96, 32.15], [5.16, 5.94, 31.76], [2.14, 4.47, 31.53], [0.86, 5.91, 31.04]], "relaxed_positions_A": [[2.96, 0.04, 7.82], [1.22, 4.36, 7.95], [4.75, 1.61, 7.95], [2.97, 2.97, 9.45], [5.95, 5.95, 9.53], [4.49, 4.51, 11.05], [1.46, 1.44, 11.05], [5.95, 2.98, 12.48], [2.98, 5.95, 12.48], [4.42, 1.54, 13.91], [1.54, 4.42, 13.91], [5.95, 5.95, 15.44], [2.98, 2.98, 15.44], [1.54, 1.54, 16.98], [4.42, 4.42, 16.98], [2.98, 5.95, 18.4], [5.95, 2.98, 18.4], [1.44, 4.51, 19.83], [4.51, 1.44, 19.83], [2.98, 2.98, 21.36], [5.95, 5.95, 21.36], [4.51, 4.51, 22.9], [1.44, 1.44, 22.9], [5.95, 2.98, 24.33], [2.98, 5.95, 24.33], [4.45, 1.54, 25.76], [1.46, 4.45, 25.76], [5.81, 5.88, 27.43], [2.94, 2.99, 27.23], [1.76, 1.35, 28.74], [4.07, 4.47, 28.98], [0.01, 3.01, 29.41], [3.74, 2.97, 52.64], [5.39, 2.97, 51.92], [2.54, 1.48, 52.12], [1.22, 2.97, 51.54], [2.93, 1.49, 50.16], [4.7, 1.49, 49.65], [1.69, 2.98, 49.56], [0.44, 1.49, 48.97], [2.15, 2.98, 47.55], [3.87, 2.98, 46.97], [0.89, 1.49, 46.97], [5.59, 2.98, 46.38], [1.36, 1.49, 44.98], [3.08, 1.49, 44.39], [0.1, 2.98, 44.39], [4.8, 1.49, 43.81], [0.57, 2.98, 42.4], [2.29, 2.98, 41.81], [5.27, 1.49, 41.81], [4.01, 2.98, 41.23], [5.73, 1.49, 39.82], [1.5, 1.49, 39.23], [4.48, 2.98, 39.24], [3.22, 1.49, 38.65], [4.94, 0.0, 37.25], [0.71, 2.98, 36.66], [3.69, 1.49, 36.66], [2.43, 2.98, 36.08], [4.16, 1.49, 34.68], [5.88, 1.48, 34.04], [2.9, 2.98, 34.08], [1.68, 1.48, 33.47], [3.44, 0.03, 32.1], [5.19, 2.96, 31.91], [2.13, 1.49, 31.46], [0.89, 3.01, 31.18], [3.74, 5.95, 52.64], [5.39, 5.95, 51.92], [2.54, 4.46, 52.12], [1.22, 5.95, 51.54], [2.93, 4.47, 50.16], [4.7, 4.47, 49.65], [1.69, 0.0, 49.56], [0.44, 4.47, 48.97], [2.15, 0.0, 47.55], [3.87, 0.0, 46.97], [0.89, 4.47, 46.97], [5.59, 0.0, 46.38], [1.36, 4.47, 44.98], [3.08, 4.46, 44.39], [0.1, 0.0, 44.39], [4.8, 4.47, 43.81], [0.57, 0.0, 42.4], [2.29, 0.0, 41.81], [5.27, 4.47, 41.81], [4.01, 0.0, 41.23], [5.73, 4.47, 39.82], [1.5, 4.46, 39.23], [4.48, 0.0, 39.24], [3.22, 4.47, 38.65], [4.94, 2.98, 37.25], [0.71, 0.0, 36.66], [3.69, 4.47, 36.66], [2.43, 0.0, 36.08], [4.16, 4.46, 34.67], [5.87, 4.48, 34.0], [2.92, 0.01, 34.07], [1.67, 4.48, 33.45], [3.41, 2.96, 32.13], [5.22, 5.96, 31.75], [2.2, 4.48, 31.5], [0.91, 5.91, 31.02]], "largest_force_eV_per_A": 0.033}, "notes_on_the_results": {"known_limit": "Our DFT code often warns that a k-mesh, which is shifted off Γ, lacks the crystal's symmetry. For 107 bulk crystals with that warning, the HSE06 gaps were within 0.1 eV of VASP's. Its effect on the slabs is untested. ", "warnings": ["Cu₂ZnSiTe₄'s bare levels, and so the dipole, are those of its partly filled plane, and may be far from a real surface's. So may the line-up, where the crystals hardly bond.", "Alone, the slab of Cu₂ZnSiTe₄ has rearranged, moving an atom of Cu by 1.2 Å, much as in the joined cell. Its bare levels are that slab's, and the work is measured against it."]}, "run_times": ["structure search with the learned potential PET-MAD and D3 (104 atoms): 209 s on 16 vCPUs (AMD EPYC).", "r²SCAN+rVV10 potentials and edges of a bulk crystal in our DFT code, 2 runs (4 to 8 atoms): 7 to 8 s each on 16 vCPUs (AMD EPYC).", "HSE06 band edges of a bulk crystal in our DFT code, 2 runs (4 to 8 atoms): 7 to 17 s each on 16 vCPUs (AMD EPYC).", "r²SCAN+rVV10 relaxation of a slab in our DFT code, 3 runs (32 to 104 atoms): 52 to 686 s each on 16 vCPUs (AMD EPYC, Intel Xeon).", "r²SCAN+rVV10 single point of a slab in our DFT code, 3 runs (32 to 104 atoms): 25 to 376 s each on 16 vCPUs (AMD EPYC, Intel Xeon)."]}